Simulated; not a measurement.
{"title": "H dissolved in TiSi, between its sites and at its vacancies", "series": ["H in silicides, at vacancies", "H in silicides, between the sites", "Light impurities in TiSi, at Si vacancies", "Light impurities in TiSi, at Ti vacancies", "Light impurities in TiSi, between the sites"], "method": "Plane-wave PAW DFT in VASP 6.6.1, in a neutral periodic cell of the ideal crystal, of fixed size, with no spin–orbit coupling. The supercells have no spin, though PBEsol tested the guest's main structures for a moment. The learned potentials PET-MAD-S 1.6 and PET-OMat-S 1.0 proposed structures and shaped the optimiser's steps, and give none of the values. r²SCAN relaxed them with quicker settings: a coarse 2×2×2 k-mesh, a smearing of 0.2 eV, a cutoff of 400 eV, and softer PAW datasets, some with fewer semicore shells. Those also gave the guest's force constants, by central differences with the host held still. Its final energies are single points at 500 eV, with the recommended or harder datasets, on a 5×5×5 mesh in the coarse mesh's density (Harris's energy), extrapolated from a smearing of 0.1 eV to none. For those each structure was given any symmetry that it had within 0.1 Å, and stretched to those datasets' lattice, which was relaxed at 800 eV. r²SCAN+rVV10, PBEsol and RPBE gave single points at those structures on the coarse mesh, stretched to each one's own lattice (for r²SCAN+rVV10 only to first order, by the pressure), and take r²SCAN's correction for the mesh and its force constants. Each relaxed its own gases and elements.", "search": "Each potential relaxed the guest from starts all over the crystal and within 2.8 Å of each vacancy, and shook the lowest forms. Forms with a neighbour of another element in the vacancy, and the guest at that neighbour's site, were also sought. r²SCAN screened the unlike low ones by single points, and relaxed the likeliest. A lower form can be missed, and the guest meets no other defect or guest. Twenty random cases were searched again, harder and from another seed but with the same potentials. They gave no lower interstitial, and one trap that was 0.04 eV lower. ", "definitions": "A solution energy is that of putting one guest atom in the crystal, in the lowest form found, and is positive where that costs energy. It's static unless it has the zero-point energies, of the guest and the gas alone. At a vacancy the guest may take the empty site or lie beside it, and the removed atom joins its own pure element (diamond-cubic Si; hexagonal close-packed Ti), so those energies are lower in a crystal that is poor in that element, and the sites are not for one equilibrium. A binding energy is that gained when an interstitial guest meets a vacancy that is already there. A solubility is the guests per host atom in equilibrium with 1 bar of each named gas, for an ideal gas and guests that don't meet. Above about −2 it only says how far the guest's activity must fall for the solution to be dilute, and any compound that the guest forms with the host would cap it. Values at a temperature count the guest's own harmonic vibrations and its equivalent places, but not the host's vibrations, expansion, melting or changes of phase, which can be worth a decade or two. A relaxation volume is the defect's swelling of the crystal at a fixed shape: the rise in the cell's pressure times its volume, over the bulk modulus for an even scaling of the perfect crystal. A free crystal's can differ much where the crystal is anisotropic or its atoms shift under pressure, and a small one even in sign. The strain energy is roughly what the even swelling would release, and hasn't been taken off.", "known_errors": "We found no sound measurement for this sort of guest and host, so these values are unchecked. In tests, a still finer mesh moved solution and binding energies by up to 0.07 eV (6%) in eight cases, harder datasets at 600 eV by up to 0.04 eV (1%) in six, and a self-consistent density moved five solution energies by up to 0.03 eV (1%). Seventeen metals' vacancies were within 3% of a second program's. The fine mesh's own correction can be 0.6 eV (20 to 60%), so the other methods, which borrow it, aren't wholly independent. The cell's size wasn't tested. Relaxation volumes come from the coarse mesh, and were up to 12% off for five interstitials, and probably about 20% for copper's vacancy, though one doubtful test gave 50%.", "host": {"name": "TiSi", "structure": "FeB type", "space_group": "Pnma (62)", "r²SCAN lattice constants, Å": [6.513, 3.634, 4.994], "r²SCAN bulk modulus, under a uniform stretch with no relaxation, GPa": 155, "supercell": "96 sites, about 12 Å or more from their images", "formation energy, eV per atom": {"r²SCAN": -0.8, "r²SCAN+rVV10": -0.82, "PBEsol": -0.85, "RPBE": -0.74}, "r²SCAN mean Bader charges, e": {"Ti": 1.23, "Si": -1.23}}, "forms": {"as an interstitial": {"solution energy, eV": {"from H₂ gas": {"static": {"r²SCAN": 0.22, "r²SCAN+rVV10": 0.18, "PBEsol": -0.01, "RPBE": 0.37}, "with zero-point energies": {"r²SCAN": 0.26, "r²SCAN+rVV10": 0.21, "PBEsol": 0.03, "RPBE": 0.41}}}, "agreement": "r²SCAN, r²SCAN+rVV10, PBEsol and RPBE put the static solution energy from H₂ gas from -0.01 to 0.37 eV, a spread of 173% of r²SCAN's value, and differ on its sign.", "log₁₀ of the solubility in this form": {"under H₂": {"100 °C": {"r²SCAN": -6.6, "r²SCAN+rVV10": -6.0, "PBEsol": -3.6, "RPBE": -8.7}, "400 °C": {"r²SCAN": -5.3, "r²SCAN+rVV10": -5.0, "PBEsol": -3.6, "RPBE": -6.5}, "800 °C": {"r²SCAN": -4.7, "r²SCAN+rVV10": -4.5, "PBEsol": -3.7, "RPBE": -5.4}}}, "r²SCAN's lowest form": {"form": "The guest lies 1.99 Å from the nearest site, which is one of Ti.", "guest's nearest atoms' distances, Å": {"Ti": [1.96, 2.0, 2.03, 2.03], "Si": [2.41, 2.45, 2.46, 2.46]}, "guest's Bader charge, e": -0.55, "guest's Bader volume, Å³": 4.7, "quanta of the guest's vibrations, meV": [101, 117, 131], "relaxation volume, Å³": 0.9, "strain energy of the fixed cell, eV": 0.0, "atoms around the guest (x y z from it, Å)": "Ti 1.93 0.00 0.34; Ti -1.27 0.00 1.55; Ti -0.32 1.78 -0.92; Ti -0.32 -1.78 -0.92; Si 1.14 0.00 -2.12; Si -2.21 0.00 -1.04; Si 0.55 1.85 1.53; Si 0.55 -1.85 1.53; Si 1.11 0.00 2.93; Si -2.72 1.81 0.44; Si -2.72 -1.81 0.44"}}, "at the Si vacancy": {"lone vacancy's formation energy, eV": {"r²SCAN": 2.84, "r²SCAN+rVV10": 2.94, "PBEsol": 3.0, "RPBE": 2.55}, "solution energy, with the making of the vacancy, eV": {"from H₂ gas": {"static": {"r²SCAN": 1.89, "r²SCAN+rVV10": 1.94, "PBEsol": 1.95, "RPBE": 1.85}, "with zero-point energies": {"r²SCAN": 1.94, "r²SCAN+rVV10": 1.99, "PBEsol": 2.0, "RPBE": 1.9}}}, "binding energy, eV": {"static": {"r²SCAN": 1.17, "r²SCAN+rVV10": 1.17, "PBEsol": 1.04, "RPBE": 1.07}, "with zero-point energies": {"r²SCAN": 1.16, "r²SCAN+rVV10": 1.17, "PBEsol": 1.03, "RPBE": 1.07}}, "agreement": "r²SCAN, r²SCAN+rVV10, PBEsol and RPBE put the static binding energy from 1.04 to 1.17 eV, a spread of 11% of r²SCAN's value.", "log₁₀ of the vacancies per host atom that would trap half of the guests": {"100 °C": {"r²SCAN": -16.0, "r²SCAN+rVV10": -16.1, "PBEsol": -14.2, "RPBE": -14.7}, "400 °C": {"r²SCAN": -9.0, "r²SCAN+rVV10": -9.1, "PBEsol": -8.0, "RPBE": -8.3}, "800 °C": {"r²SCAN": -5.8, "r²SCAN+rVV10": -5.8, "PBEsol": -5.2, "RPBE": -5.3}}, "in r²SCAN": {"form": "The guest lies 1.08 Å from the nearest site, which is one of Si. Site with no atom of its own within 0.7 Å: Si (1.1 Å from the guest).", "guest's nearest atoms' distances, Å": {"Ti": [1.86, 2.01, 2.01]}, "guest's Bader charge, e": -0.65, "guest's Bader volume, Å³": 6.9, "quanta of the guest's vibrations, meV": [88, 106, 162], "relaxation volume, Å³": -3.4, "strain energy of the fixed cell, eV": 0.0, "atoms around the guest (x y z from it, Å)": "Ti 1.20 0.00 -1.42; Ti -1.03 1.73 -0.12; Ti -1.03 -1.73 -0.12; Si -2.89 0.00 -0.01; Si -0.16 1.71 2.38; Si -0.16 -1.71 2.38; Ti 2.20 1.84 1.12; Ti 2.20 -1.84 1.12; Si -0.21 1.82 -2.54; Si -0.21 -1.82 -2.54; Ti -2.07 0.00 2.39; Ti -2.04 0.00 -2.62"}}, "at the Ti vacancy": {"lone vacancy's formation energy, eV": {"r²SCAN": 3.41, "r²SCAN+rVV10": 3.51, "PBEsol": 3.43, "RPBE": 3.1}, "solution energy, with the making of the vacancy, eV": {"from H₂ gas": {"static": {"r²SCAN": 3.37, "r²SCAN+rVV10": 3.42, "PBEsol": 3.19, "RPBE": 3.22}, "with zero-point energies": {"r²SCAN": 3.39, "r²SCAN+rVV10": 3.44, "PBEsol": 3.22, "RPBE": 3.24}}}, "binding energy, eV": {"static": {"r²SCAN": 0.27, "r²SCAN+rVV10": 0.26, "PBEsol": 0.23, "RPBE": 0.25}, "with zero-point energies": {"r²SCAN": 0.29, "r²SCAN+rVV10": 0.29, "PBEsol": 0.25, "RPBE": 0.27}}, "agreement": "r²SCAN, r²SCAN+rVV10, PBEsol and RPBE put the static binding energy from 0.23 to 0.27 eV, a spread of 15% of r²SCAN's value.", "log₁₀ of the vacancies per host atom that would trap half of the guests": {"100 °C": {"r²SCAN": -4.2, "r²SCAN+rVV10": -4.2, "PBEsol": -3.8, "RPBE": -4.0}, "400 °C": {"r²SCAN": -2.5, "r²SCAN+rVV10": -2.5, "PBEsol": -2.3, "RPBE": -2.4}, "800 °C": {"r²SCAN": -1.8, "r²SCAN+rVV10": -1.7, "PBEsol": -1.6, "RPBE": -1.7}}, "in r²SCAN": {"form": "The guest lies 1.96 Å from the nearest site, which is one of Ti. Site with no atom of its own within 0.7 Å: Ti (2.0 Å from the guest).", "guest's nearest atoms' distances, Å": {"Ti": [1.95, 2.04, 2.04], "Si": [2.37, 2.37, 2.4, 2.52]}, "guest's Bader charge, e": -0.48, "guest's Bader volume, Å³": 5.4, "quanta of the guest's vibrations, meV": [88, 92, 123], "relaxation volume, Å³": -1.1, "strain energy of the fixed cell, eV": 0.0, "atoms around the guest (x y z from it, Å)": "Ti -1.28 0.00 1.47; Ti -0.37 1.75 -0.98; Ti -0.37 -1.75 -0.98; Si 0.61 1.80 1.42; Si 0.61 -1.80 1.42; Si 1.15 0.00 -2.11; Si -2.26 0.00 -1.11; Si 1.11 0.00 2.86; Si -2.75 1.81 0.37; Si -2.75 -1.81 0.37"}}}, "run_times": ["a perfect crystal, relaxed in r²SCAN in VASP, 4 runs (2 to 8 atoms): 74 to 1,187 s each on 32 vCPUs (AMD EPYC, Intel Xeon).", "a perfect crystal, relaxed in PBEsol in VASP, 3 runs (2 to 8 atoms): 35 to 664 s each on 32 vCPUs (AMD EPYC).", "a perfect crystal, relaxed in RPBE in VASP, 3 runs (2 to 8 atoms): 33 to 858 s each on 32 vCPUs (AMD EPYC, Intel Xeon).", "a perfect crystal, relaxed in r²SCAN+rVV10 in VASP, 3 runs (2 to 8 atoms): 77 to 810 s each on 32 vCPUs (AMD EPYC, Intel Xeon).", "a reference gas, relaxed in r²SCAN in VASP, with its vibrations (2 atoms): 197 s on 16 vCPUs (AMD EPYC).", "a reference gas, relaxed in PBEsol in VASP, with its vibrations (2 atoms): 195 s on 16 vCPUs (AMD EPYC).", "a reference gas, relaxed in RPBE in VASP, with its vibrations (2 atoms): 90 s on 16 vCPUs (AMD EPYC).", "a reference gas, relaxed in r²SCAN+rVV10 in VASP, with its vibrations (2 atoms): 550 s on 16 vCPUs (AMD EPYC).", "single points in r²SCAN and r²SCAN+rVV10 in VASP, with Bader charges by critic2, and r²SCAN's levels on the fine mesh, 9 runs (95 to 97 atoms): 2,287 to 6,196 s each on 32 vCPUs (AMD EPYC, Intel Xeon).", "a PBEsol single point in VASP, on the coarse mesh, 9 runs (95 to 97 atoms): 454 to 692 s each on 16 vCPUs (AMD EPYC, Intel Xeon).", "a RPBE single point in VASP, on the coarse mesh, 9 runs (95 to 97 atoms): 429 to 655 s each on 16 vCPUs (AMD EPYC, Intel Xeon).", "a search for forms and paths with the learned potential PET-MAD-S 1.6, which only proposes structures (97 atoms): 379 s on 8 vCPUs (AMD EPYC).", "a search for forms and paths with the learned potential PET-OMat-S 1.0, which only proposes structures (97 atoms): 291 s on 8 vCPUs (AMD EPYC).", "the choice of the next runs, with any further paths from the learned potential PET-MAD-S 1.6, 3 runs: 2 to 4 s each on 4 vCPUs (AMD EPYC).", "a r²SCAN single point in VASP, to screen a proposed structure, 23 runs (95 to 97 atoms): 351 to 1,005 s each on 16 vCPUs (AMD EPYC, Intel Xeon).", "a r²SCAN relaxation in VASP, with the guest's force constants, 6 runs (96 to 97 atoms): 1,082 to 4,901 s each on 32 vCPUs (AMD EPYC, Intel Xeon).", "a r²SCAN search for a saddle in VASP, with the guest's force constants and a descent to its ends, 3 runs (97 atoms): 1,762 to 2,785 s each on 32 vCPUs (AMD EPYC, Intel Xeon).", "PBEsol single points in VASP, with and without spin, 4 runs (96 to 97 atoms): 946 to 1,541 s each on 16 vCPUs (AMD EPYC).", "a search for single sites' forms with the learned potential PET-MAD-S 1.6, which only proposes structures, 2 runs (95 atoms): 378 to 454 s each on 4 vCPUs (AMD EPYC).", "a search for single sites' forms with the learned potential PET-OMat-S 1.0, which only proposes structures, 2 runs (95 atoms): 264 to 297 s each on 4 vCPUs (AMD EPYC).", "a r²SCAN relaxation in VASP, 2 runs (95 atoms): 628 to 1,103 s each on 32 vCPUs (AMD EPYC, Intel Xeon).", "a search for the guest's forms at a vacancy with the learned potential PET-MAD-S 1.6, which only proposes structures, 4 runs (96 atoms): 135 to 567 s each on 8 vCPUs (AMD EPYC, Intel Xeon).", "a search for the guest's forms at a vacancy with the learned potential PET-OMat-S 1.0, which only proposes structures, 2 runs (96 atoms): 102 to 132 s each on 8 vCPUs (AMD EPYC)."]}